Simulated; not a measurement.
{"material": "Fm-3m GeTe(111) on R-3m UO₂F₂(0001)", "family": "junctions of semiconductors and insulators", "design": {"substrate": "UO2F2", "film": "GeTe Fm-3m", "fit": 1}, "method": "One abrupt interface between two stoichiometric slabs in vacuum, at 0 K, with the film strained to the substrate. Indices are on the axes of each space group's standard setting. Each crystal was relaxed beforehand in r²SCAN+rVV10 in VASP. The learned potential PET-MAD ranked its faces and endings, and with D3 chose the arrangement, and but for magnetic metals and some other magnets set the film's thinning and inner displacements and each slab's far face, which DFT holds as they are. r²SCAN+rVV10 in our DFT code (PAW, 480 eV, dipole correction) relaxed up to 6 Å on each side of the interface, and the same atoms of each slab alone, for up to three pairs of endings. The values are those of the pair with the highest work of separation less the cost of its two cuts, which is the potential's less what the bare slabs gain in DFT. Band edges are those of the unstrained bulk crystals in HSE06, plus any spin–orbit shift from r²SCAN in VASP, lined up by the atoms' potentials in each slab's middle, and followed to the interface along any field there.", "check_against_measurements": {"summary": "The valence offsets were compared with published measurements on 103 pairs, whatever face was measured, and the conduction offsets on 40, many of them derived from measured gaps. They were 0.91 and 0.93 eV off (root mean square). Half of the valence offsets were within 0.38 eV, but 19 missed by over 1 eV, and the worst by 3.9 eV. Sorted afterwards, those with a face that is said to be made neutral by a partly filled plane, or with a warning of a field, did no better than predicting no change, and those with a gap of over 6 eV were about 1.2 eV off. The work and the dipole are unchecked. About a fifth of the library was added after this comparison: most of its magnets, ordered alloys and semimetals, every crystal of over 24 atoms, and those with Pr, Nd or a noble gas.", "properties": {"valence offset": {"bar": "missed, with a mean error in a change of 0.92 eV, against a bar of 0.35 and 1.76 for predicting no change", "least_change_taken_as_resolved": "0.95 eV"}, "conduction offset": {"bar": "missed, with a mean error in a change of 0.70 eV, against a bar of 0.35 and 1.42 for predicting no change", "least_change_taken_as_resolved": "0.95 eV"}}}, "known_limit": "Our DFT code often warns that a k-mesh, which is shifted off Γ, lacks the crystal's symmetry. For 107 bulk crystals with that warning, the HSE06 gaps were within 0.1 eV of VASP's. Its effect on the slabs is untested.", "warnings": ["Spin–orbit coupling may close or invert GeTe's gap, which these edges don't allow for, so they may be out by a few tenths of an eV.", "Nothing tests how far the two crystals would react in time, or whether this interface could be grown. Other faces, endings or oxygen contents can give very different values."], "caution": "Some of these results are doubtful; see the notes after them.", "substrate": {"formula": "UO2F2", "space_group": "R-3m", "lattice_lengths_A": [4.2, 4.2, 14.822], "face": "(0001)", "cells_in_the_ending": 1, "outer_planes_before_relaxing": "O, UF₂ at 1.8 Å", "on_the_relaxed_bare_face": "each element's outermost atom lies at a depth of 0.0 Å for O, 1.7 Å for F and 1.7 Å for U", "hse06_gap_eV": 4.31, "r2scan_rvv10_gap_without_spin_orbit_coupling_eV": 2.63, "spin_orbit_coupling_included": true, "bare_ionisation_energy_eV": 9.97, "bare_electron_affinity_eV": 5.66}, "film": {"formula": "GeTe", "space_group": "Fm-3m", "lattice_lengths_A": [5.945, 5.945, 5.945], "face": "(111)", "cells_in_the_ending": 2, "outer_planes_before_relaxing": "Ge, Te₂ at 1.7 Å", "on_the_relaxed_bare_face": "each element's outermost atom lies at a depth of 0.0 Å for Ge and 1.3 Å for Te", "note": "The lattice lengths are the unstrained crystal's, and the bare levels the strained film's.", "hse06_gap_eV": 0.28, "r2scan_rvv10_gap_without_spin_orbit_coupling_eV": 0.12, "spin_orbit_coupling_included": true, "bare_ionisation_energy_eV": 4.44, "bare_electron_affinity_eV": 4.16}, "fit": "2 cells of GeTe(111) on 2 of UO₂F₂(0001), with [10-1] along [1-210], in 30.6 Å² and 68 atoms; the film is strained by −0.1% and −0.1% in the plane and +0.2% along its normal", "values": {"valence_offset_eV": 3.75, "conduction_offset_eV": -0.28, "work_of_separation_J_per_m2": 0.34, "shortest_distance_across_A": 2.79, "interface_dipole_eV": -1.78, "alignment": "straddling (type I), with the lower conduction edge in GeTe and the higher valence edge in GeTe"}, "standard_errors": {"valence_offset_eV": 0.2, "conduction_offset_eV": 0.2, "interface_dipole_eV": 0.2}, "definitions": {"valence_offset_eV": "The film's valence edge less the substrate's.", "conduction_offset_eV": "The film's conduction edge less the substrate's.", "work_of_separation_J_per_m2": "The energy to part the interface into two relaxed slabs, with the film still strained.", "shortest_distance_across_A": "The shortest distance between an atom of the substrate and one of the film.", "interface_dipole_eV": "How far joining raises the film's levels against the substrate's, from where a common vacuum level puts them.", "standard_errors": "Rough allowances for tied endings, a field in a slab, charge in r²SCAN's bands or a semimetal's gap on the k-mesh. They aren't statistical, and leave out the method's own error."}, "search": ["the learned potential PET-MAD, with D3's dispersion, relaxed 32 placings, and has a work of separation of 0.44 J/m² for this one", "UO₂F₂ ends, before relaxing and in one cell of its face, in O, UF₂ at 1.8 Å", "GeTe(111) is made neutral by a partly filled outer plane, and ends, before relaxing and in 2 cells of its face, in Ge, Te₂ at 1.7 Å"], "other_endings": [], "bonding": "shortest distance across 2.79 Å (Ge–O, the film's atom first); contacts within 1.17 times their covalent radii and 0.7 Å of both atoms' shortest: none", "structure": {"cell_A": [[4.2, 0.0, 0.0], [0.0, 7.275, 0.0], [0.0, 0.0, 57.6]], "symbols": "O F U F O O F U F O O F U F O O F U F O O F U F O O F U F O O F U F O O F U F O Ge Te Te Ge Ge Te Te Ge Ge Te Te Ge Ge Te Te Ge Ge Te Te Ge Ge Te Te Ge Ge Te Te Ge", "substrate_atoms": 40, "positions_from_the_learned_potential_A": [[0.01, 7.26, 6.97], [0.0, 2.41, 8.72], [0.0, 7.27, 8.73], [2.1, 1.2, 8.76], [0.01, 7.27, 10.49], [4.2, 2.42, 11.97], [2.1, 1.21, 13.7], [4.2, 2.42, 13.73], [4.2, 0.0, 13.76], [0.0, 2.42, 15.5], [2.1, 1.21, 16.91], [4.2, 0.0, 18.64], [2.1, 1.21, 18.67], [4.2, 2.42, 18.7], [2.1, 1.21, 20.43], [2.11, 3.57, 21.92], [4.17, 2.46, 23.87], [4.18, 0.03, 23.71], [2.07, 1.24, 23.8], [4.19, 7.22, 25.49], [2.11, 3.62, 6.97], [2.1, 6.05, 8.72], [2.1, 3.63, 8.73], [0.0, 4.84, 8.76], [2.11, 3.63, 10.49], [2.1, 6.06, 11.97], [4.2, 4.85, 13.7], [2.1, 6.06, 13.73], [2.1, 3.64, 13.76], [2.1, 6.06, 15.5], [4.2, 4.85, 16.91], [2.1, 3.64, 18.64], [4.2, 4.85, 18.67], [2.1, 6.06, 18.7], [0.01, 4.87, 20.43], [4.18, 0.12, 21.96], [2.07, 6.08, 23.67], [2.08, 3.66, 23.68], [4.17, 4.87, 23.7], [1.97, 3.8, 25.56], [0.36, 6.99, 50.63], [2.47, 5.75, 49.25], [0.36, 2.08, 49.23], [2.46, 0.97, 47.7], [0.35, 4.64, 47.19], [0.36, 6.95, 45.64], [2.46, 3.35, 45.72], [0.36, 2.15, 43.96], [2.46, 5.79, 43.96], [2.46, 0.94, 42.24], [0.36, 4.58, 42.24], [2.46, 3.37, 40.52], [0.36, 7.0, 40.52], [0.36, 2.15, 38.8], [2.46, 5.79, 38.8], [0.36, 4.58, 37.08], [2.46, 0.94, 37.08], [2.46, 3.37, 35.36], [0.36, 7.0, 35.36], [2.46, 5.79, 33.64], [0.36, 2.15, 33.64], [0.34, 4.62, 32.01], [2.4, 0.97, 31.99], [0.53, 6.88, 30.33], [2.47, 3.34, 29.96], [2.41, 5.85, 28.53], [0.37, 2.18, 28.45], [0.6, 4.49, 26.94]], "relaxed_positions_A": [[0.01, 7.26, 6.97], [0.0, 2.41, 8.72], [0.0, 7.27, 8.73], [2.1, 1.2, 8.76], [0.01, 7.27, 10.49], [4.2, 2.42, 11.97], [2.1, 1.21, 13.7], [4.2, 2.42, 13.73], [4.2, 0.0, 13.76], [0.0, 2.42, 15.5], [2.1, 1.21, 16.91], [4.2, 0.0, 18.64], [2.1, 1.21, 18.67], [4.2, 2.42, 18.7], [2.11, 1.21, 20.42], [2.15, 3.62, 21.93], [4.26, 2.39, 23.7], [4.26, -0.03, 23.72], [2.16, 1.18, 23.72], [4.26, 7.25, 25.49], [2.11, 3.62, 6.97], [2.1, 6.05, 8.72], [2.1, 3.63, 8.73], [0.0, 4.84, 8.76], [2.11, 3.63, 10.49], [2.1, 6.06, 11.97], [4.2, 4.85, 13.7], [2.1, 6.06, 13.73], [2.1, 3.64, 13.76], [2.1, 6.06, 15.5], [4.2, 4.85, 16.91], [2.1, 3.64, 18.64], [4.2, 4.85, 18.67], [2.1, 6.06, 18.7], [0.01, 4.85, 20.42], [4.24, -0.04, 21.98], [2.16, 6.02, 23.77], [2.17, 3.59, 23.68], [4.26, 4.81, 23.73], [2.2, 3.57, 25.47], [0.27, 7.07, 50.62], [2.37, 5.83, 49.24], [0.27, 2.16, 49.22], [2.37, 1.05, 47.69], [0.26, 4.72, 47.18], [0.27, 7.03, 45.63], [2.37, 3.43, 45.72], [0.27, 2.23, 43.95], [2.37, 5.87, 43.95], [2.37, 1.02, 42.23], [0.27, 4.66, 42.23], [2.37, 3.44, 40.51], [0.27, 7.08, 40.51], [0.27, 2.23, 38.79], [2.37, 5.87, 38.79], [0.27, 4.66, 37.07], [2.37, 1.02, 37.07], [2.37, 3.44, 35.35], [0.27, 7.08, 35.35], [2.37, 5.87, 33.63], [0.27, 2.23, 33.63], [0.26, 4.68, 31.97], [2.36, 1.05, 31.94], [0.3, 7.04, 30.43], [2.37, 3.4, 29.94], [2.32, 5.91, 28.49], [0.26, 2.25, 28.43], [0.24, 4.66, 27.13]], "largest_force_eV_per_A": 0.028}, "notes_on_the_results": {"warnings": ["GeTe's bare levels, and so the dipole, are those of its partly filled plane, and may be far from a real surface's. So may the line-up, where the crystals hardly bond.", "In r²SCAN's narrower gaps the two crystals' bands overlap, so charge that passes between them may make the offsets too small."]}, "run_times": ["structure search with the learned potential PET-MAD and D3 (68 atoms): 173 s on 16 vCPUs (AMD EPYC).", "r²SCAN+rVV10 potentials and edges of a bulk crystal in our DFT code (5 atoms): 5 s on 16 vCPUs (AMD EPYC).", "HSE06 band edges of a bulk crystal in our DFT code (5 atoms): 25 s on 16 vCPUs (AMD EPYC).", "r²SCAN+rVV10 potentials and edges of a bulk crystal in our DFT code (2 atoms): 3 s on 16 vCPUs (AMD EPYC).", "HSE06 band edges of a bulk crystal in our DFT code (2 atoms): 5 s on 16 vCPUs (AMD EPYC).", "r²SCAN+rVV10 relaxation of a slab in our DFT code, 2 runs (40 to 68 atoms): 88 to 1,467 s each on 16 vCPUs (AMD EPYC, Intel Xeon).", "r²SCAN+rVV10 single point of a slab in our DFT code, 2 runs (40 to 68 atoms): 110 to 459 s each on 16 vCPUs (AMD EPYC, Intel Xeon).", "r²SCAN+rVV10 relaxation of a slab in our DFT code (28 atoms): 97 s on 16 vCPUs (Intel Xeon).", "r²SCAN+rVV10 single point of a slab in our DFT code (28 atoms): 38 s on 16 vCPUs (Intel Xeon)."]}